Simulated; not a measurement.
{"property": "local vibrational modes of a defect", "host": "β-Ga₂O₃", "formula": "Ga2O3", "defect": "Si on a site of Ga paired with a vacancy of Ga", "symbol": "Si_Ga–v_Ga", "charge": "-2", "space_group_of_the_host": "C2/m", "series": ["Local modes of Si on a site of Ga paired with another defect, in β-Ga₂O₃", "Local modes of Si_Ga–v_Ga in β-Ga₂O₃, by charge", "Local modes of Si_Ga–v_Ga(-2) across hosts"], "method": "Every value is calculated by DFT, and not measured, in the plane-wave PAW program VASP 6.6.1, and is in the meta-GGA r²SCAN unless it's under another method's name. The cell has 80 sites, on the lattice of r²SCAN in our DFT code, with one mean-value k-point, a cutoff of 500 eV and the PAW files Ga_d_GW, O_GW_new and Si. Its charge has a uniform background, and its forces no correction for that. Each run began with a rough one in PBEsol, from neutral atoms, whose mismatch in charge can set off a BRMIX warning there. The form and spin that it starts from were the lowest at this charge in HSE06, in a search of many sites, shapes and spins in our DFT code, on an earlier build, in which this charge is stable for some Fermi levels. That leaves out states whose carrier spreads into the host's bands. Such a search misses a lower form in about 4% of cases. r²SCAN relaxed that start, and moved the light atom (Si#1) by ±0.02 Å along three axes. The other force constants began as the perfect supercell's in r²SCAN, with guessed springs for new bonds. Those that a local mode needs were then calculated, by further moves along it, until at least 95% of it lay along calculated moves. That analysis is by our own code. To compare methods, the screened hybrid HSE06 and the GGAs PBEsol and RPBE were each set to relax the defect in that cell, and to move one light atom there along its stiffest axis. All keep that one lattice. Each method's own would change its values. There is no dispersion term, spin–orbit coupling, temperature or zero-point expansion of the lattice.", "lab_check": "For modes of heavier atoms, r²SCAN passed a check against 45 measured lines in semiconductors, with none in an oxide. It found no mode for one. Its harmonic values of the rest were 2.0% off on average and 9% at worst, and its changes between defects in one host were 8% off, with the right sign in 269 of the 270 that were over 3%. HSE06 was about 2% off, and PBEsol and RPBE 3 to 4% too low. Over both H and heavier atoms, 45 isotope shifts were 4.6% off. Most of the measured lines were read in abstracts, reviews and tables, and no mode in a gap of the host's bands was among them.", "known_error": "In 95 defects in oxides, nitrides and other crystals with wide gaps, a cell of about twice this size changed local modes by 0.5% on average and 2.6% at most, but for one that relaxed otherwise. A 2×2×2 k-mesh changed those of about 120 defects by 0.2% on average and 3% at most. Harder PAW files at 950 eV changed 115 defects' modes by 0.5% on average and 7% at most. Moving every atom changed three defects' by at most 0.2%. A mode near a band's edge can count as local in one cell and not in another, and one can be missed if it's weakly localised, above all in a gap, or if it lies mostly on a displaced neighbour. Under 1,000 cm⁻¹ HSE06's values, which come from its forces, are now and then rough. ", "definitions": "A local mode here lies outside the perfect crystal's phonon bands (over 1% above their top, or in a gap and 2.5% clear of them), and has at least 30% of its kinetic energy on the light atoms and their neighbours. The defect's other atoms may have modes of their own, which are given apart, and only where they were calculated and lie over 2% above the bands. The point group is that of the atoms within about 3 Å of the defect, to 0.05 Å. Modes that it makes degenerate are given as one, at their mean, since the cell's shape and its k-points can split them, and can lower the point group too. Wavenumbers are harmonic unless they're called anharmonic, and are for each element's commonest isotope. Whether a mode shows in infrared absorption or Raman scattering isn't calculated. A light atom's force constants and own wavenumbers are with every other atom held, along its three principal axes, and aren't lines of a spectrum. Its quartiles are those of the wavenumbers among which its kinetic energy along that axis is shared once all atoms move. Inside the host's bands these are rough, since they rest mostly on the perfect crystal's force constants, and are no sharp lines. A small v is a vacancy.", "structure_in_r²SCAN": {"shape": "One Si lies between the sites, with 6 O at 1.75 to 1.85 Å. A 4-fold site of Ga is empty, 1.81 Å from the Si. A 4-fold site of Ga is empty, 1.81 Å from the Si. The two empty sites are 3.62 Å apart.", "point_group": "Ci, but within 0.15 Å of C2h", "atoms_Å": {"Si#1": "0.000 0.000 0.000", "O#2": "-1.644 -0.001 -0.601", "O#3": "1.643 0.001 0.601", "O#4": "0.313 1.325 -1.247", "O#5": "-0.314 -1.324 1.248", "O#6": "0.315 -1.333 -1.249", "O#7": "-0.315 1.334 1.249"}, "largest_force_left_eV/Å": 0.01}, "electrons_in_r²SCAN": {"net_spin_μB": 0, "least_gap_within_one_spin_at_the_k_point_eV": 3.19, "energies_of_other_net_spins_above_it_unrelaxed_eV": {"2 μB": 3.61}}, "top_of_the_host's_phonon_bands_in_r²SCAN": "809 cm⁻¹, from the force constants of a perfect cell of 170 sites. Those lack the long-range field of the longest longitudinal optical waves, which may lie higher, or in a gap. Without that field a gap among the optical bands can also close, and a mode in it then isn't listed.", "local_modes": "In r²SCAN none was found about Si#1, whose motion is shared among the host's own modes, or only weakly localised.", "light_atoms_in_r²SCAN": [{"atom": "Si#1", "neighbours_Å": {"O#3": 1.75, "O#2": 1.75, "O#4": 1.846, "O#5": 1.847, "O#6": 1.854, "O#7": 1.855}, "principal_axes": [{"axis": "-0.85 0.00 -0.53", "force_constant_eV/Å²": 39.2, "own_wavenumber_cm⁻¹": 617, "quartiles_cm⁻¹": [420, 680, 760]}, {"axis": "-0.05 -1.00 0.07", "force_constant_eV/Å²": 21.2, "own_wavenumber_cm⁻¹": 454, "quartiles_cm⁻¹": [360, 440, 470]}, {"axis": "-0.52 0.08 0.85", "force_constant_eV/Å²": 16.2, "own_wavenumber_cm⁻¹": 397, "quartiles_cm⁻¹": [220, 420, 470]}]}], "own_wavenumber_of_Si#1_along_its_stiffest_axis": {"by_method_cm⁻¹": {"r²SCAN": 617, "HSE06": 631, "PBEsol": 605, "RPBE": 595}, "methods'_range_as_%_of_their_mean": 5.8}, "bonds_by_method_Å": {"mean from Si#1 to O#3 and O#2": {"r²SCAN": 1.75, "HSE06": 1.743, "PBEsol": 1.756, "RPBE": 1.766}}, "host_crystal": {"primitive_cell_Å": ["0.0000 3.0398 0.0000", "-1.3888 0.0000 5.6410", "6.1283 -1.5199 0.0022"], "supercell_matrices": {"80 sites": [[-1, 1, -1], [2, 0, -1], [-3, -1, -1]]}}, "run_times": ["r²SCAN relaxation, force constants and local modes, in VASP, in the small cell (79 atoms): 6,578 s on 16 vCPUs (AMD EPYC).", "HSE06 relaxation and displacements, in VASP, in the small cell (79 atoms): 2,413 s on 32 vCPUs (Intel Xeon).", "PBEsol relaxation and displacements, in VASP, in the small cell (79 atoms): 563 s on 16 vCPUs (Intel Xeon).", "RPBE relaxation and displacements, in VASP, in the small cell (79 atoms): 658 s on 16 vCPUs (Intel Xeon).", "r²SCAN single point at another spin, in VASP, in the small cell (79 atoms): 170 s on 16 vCPUs (AMD EPYC)."]}